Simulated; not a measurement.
{"step": "SiBrCH3* → SiCH3* + Br*", "face": "C54-TiSi₂(111)", "method": "r²SCAN+rVV10 single points in two plane-wave PAW programs, our DFT code and VASP 6.6.1 (at 600 eV, mostly on its GW or hard potentials, with real-space projectors and from a rough start in RPBE), on a saddle and the minima on its two sides, as rev-vdW-DF2 made them from a learned potential's path. They share the slab of 72 atoms, the k-mesh and the smearing. Both values are without spin, so that they can be compared. rev-vdW-DF2 found no moment at the saddle, though r²SCAN may have a lower, magnetic state. The minima needn't be the lowest states of the reactants and products, and a star marks what is adsorbed. This tests the programs, and says nothing of the functional's own error.", "bonded": {"before": "Si to 2 Si and 1 Ti", "top": "Si to 2 Si and 1 Ti; Br to 1 Si", "after": "Si to 2 Si and 1 Ti; Br to 1 Si"}, "top_above_the_minimum_before_it_eV": {"our DFT code": 0.413, "VASP": 0.416, "difference": "0.003 eV, 0.7% of their mean size"}, "top_above_the_minimum_after_it_eV": {"our DFT code": 0.027, "VASP": 0.029, "difference": "0.002 eV, of values near zero"}, "run_times": ["r²SCAN+rVV10 single point on a slab in our DFT code, with a search for lower electronic states, 3 runs (78 atoms): 114 to 160 s each on 16 vCPUs (AMD EPYC)."]}